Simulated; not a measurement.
{"material": "P6₃/mmc C(0001) on P6₃/mmc BaNiO₃(10-10)", "family": "metals on semiconductors and insulators", "design": {"substrate": "BaNiO3", "film": "C P6_3/mmc", "fit": 1}, "method": "One abrupt interface between two stoichiometric slabs in vacuum, at 0 K, with the film strained to the substrate. Indices are on the axes of each space group's standard setting. Each crystal was relaxed beforehand in r²SCAN+rVV10 in VASP. The learned potential PET-MAD ranked its faces and endings, and with D3 chose the arrangement, and but for magnetic metals and some other magnets set the film's thinning and inner displacements and each slab's far face, which DFT holds as they are. r²SCAN+rVV10 in our DFT code (PAW, 480 eV, dipole correction) relaxed up to 6 Å on each side of the interface, and the same atoms of each slab alone, for up to three pairs of endings. The values are those of the pair with the highest work of separation less the cost of its two cuts, which is the potential's less what the bare slabs gain in DFT. Band edges are those of the unstrained bulk crystals in HSE06, plus any spin–orbit shift from r²SCAN in VASP, lined up by the atoms' potentials in each slab's middle, and followed to the interface along any field there.", "check_against_measurements": {"summary": "The barriers were compared with published measurements on 249 pairs, whatever face was measured and with a pair's two barriers related by its measured gap, and were 0.45 eV off for electrons and 0.53 for holes (root mean square), with the largest misses on wide gaps. Their differences between two substrates under one metal beat predicting none, though for electrons only narrowly without the gaps of over 5 eV, but those between two metals on one substrate didn't: they were 0.44 eV off against 0.38, though 70% of those measured at 0.2 eV or more had the right sign. The works were compared with those of 62 pairs, mostly from liquid drops on ceramics or glass and then raised by 28% (the median by which the solid metals' calculated surface energies exceed their liquids' measured surface tensions), and were 0.76 J/m² too high on average, most of all on nitrides, SiC and diamond, and their differences were worse than predicting none (1.04 against 0.54 J/m²). The dipole is unchecked. Where two metals' barriers were calculated to differ by 0.65 eV or more, the measured difference was typically a third of that, so a ranking of metals is the calculation's, and may not hold in real contacts. The 25 electron barriers that were calculated at 0.6 eV or less, with 1.5 eV or more for holes, were 0.5 eV too low on average. About a fifth of the library was added after this comparison: most of its magnets, ordered alloys and semimetals, every crystal of over 24 atoms, and those with Pr, Nd or a noble gas. Eleven electron barriers with those metals, seven of them Cr's, were then 0.77 eV off, or 0.43 without Cr on BN, which was 2.2 eV too low. Three more were stopped unfinished.", "properties": {"electron barrier": {"bar": "missed, with an error in a change of substrate of 0.63 eV, against a bar of 0.40 and 1.31 for predicting no change", "least_change_taken_as_resolved": "0.65 eV"}, "hole barrier": {"bar": "missed, with an error in a change of substrate of 0.80 eV, against a bar of 0.40 and 1.71 for predicting no change", "least_change_taken_as_resolved": "0.8 eV"}}, "failed": {"a barrier's change between two metals on one substrate": "an error of 0.44 eV, against a bar of 0.40 and 0.38 for predicting no change", "work of separation": "an error in a change of 1.04 J/m², against a bar of 0.45 and 0.54 for predicting no change"}}, "known_limit": "Against measurements of liquid metals on crystals with a gap, this method's works of separation did worse than predicting no change. They are those of ideal, clean faces, and can be many times the measured ones, above all on diamond, SiC and nitrides.", "warnings": ["Nothing tests how far the two crystals would react in time, or whether this interface could be grown. Other faces, endings or oxygen contents can give very different values."], "caution": "Some of these results are doubtful; see the notes after them.", "substrate": {"formula": "BaNiO3", "space_group": "P6_3/mmc", "lattice_lengths_A": [5.616, 5.616, 4.764], "face": "(10-10)", "cells_in_the_ending": 1, "outer_planes_before_relaxing": "BaO, O₂ at 0.9 Å, Ni₂ at 1.6 Å, O₂ at 2.3 Å", "on_the_relaxed_bare_face": "each element's outermost atom lies at a depth of 0.0 Å for O, 0.0 Å for Ba and 1.4 Å for Ni", "hse06_gap_eV": 3.2, "r2scan_rvv10_gap_without_spin_orbit_coupling_eV": 1.62, "spin_orbit_coupling_included": true, "bare_ionisation_energy_eV": 5.3, "bare_electron_affinity_eV": 2.1}, "film": {"formula": "C", "space_group": "P6_3/mmc", "lattice_lengths_A": [2.456, 2.456, 6.64], "face": "(0001)", "cells_in_the_ending": 1, "outer_planes_before_relaxing": "C₂, C₂ at 3.3 Å", "note": "The lattice lengths are the unstrained crystal's, and the bare levels the strained film's.", "bare_work_function_eV": 4.12}, "fit": "16 cells of C(0001) on 3 of BaNiO₃(10-10), with [11-20] along [0001], in 80.2 Å² and 278 atoms; the film is strained by −1.0% and −3.0% in the plane and +0.0% along its normal", "values": {"electron_barrier_eV": 1.75, "hole_barrier_eV": 1.45, "work_of_separation_J_per_m2": 0.38, "shortest_distance_across_A": 3.1, "interface_dipole_eV": 0.27}, "standard_errors": {"electron_barrier_eV": 0.13, "hole_barrier_eV": 0.13, "interface_dipole_eV": 0.13}, "definitions": {"electron_barrier_eV": "The substrate's conduction edge less the Fermi level.", "hole_barrier_eV": "The Fermi level less the substrate's valence edge.", "work_of_separation_J_per_m2": "The energy to part the interface into two relaxed slabs, with the film still strained.", "shortest_distance_across_A": "The shortest distance between an atom of the substrate and one of the film.", "interface_dipole_eV": "How far joining raises the film's levels against the substrate's, from where a common vacuum level puts them.", "standard_errors": "Rough allowances for tied endings, a field in a slab, charge in r²SCAN's bands or a semimetal's gap on the k-mesh. They aren't statistical, and leave out the method's own error."}, "search": ["the learned potential PET-MAD, with D3's dispersion, relaxed 32 placings, and has a work of separation of 0.28 J/m² for this one", "BaNiO₃ ends, before relaxing and in one cell of its face, in BaO, O₂ at 0.9 Å, Ni₂ at 1.6 Å, O₂ at 2.3 Å", "C ends, before relaxing and in one cell of its face, in C₂, C₂ at 3.3 Å"], "other_endings": [], "bonding": "shortest distance across 3.10 Å (C–O, the film's atom first); contacts within 1.17 times their covalent radii and 0.7 Å of both atoms' shortest: C–Ba 7.5 per nm² at 3.20–3.39 Å", "structure": {"cell_A": [[4.764, 0.0, 0.0], [0.0, 16.847, 0.0], [0.0, 0.0, 50.4]], "symbols": "Ba O O O Ni Ni O O O Ba Ba O O O Ni Ni O O O Ba Ba O O O Ni Ni O O O Ba Ba O O O Ni Ni O O O Ba Ba O O O Ni Ni O O O Ba Ba O O O Ni Ni O O O Ba Ba O O O Ni Ni O O O Ba Ba O O O Ni Ni O O O Ba Ba O O O Ni Ni O O O Ba Ba O O O Ni Ni O O O Ba Ba O O O Ni Ni O O O Ba Ba O O O Ni Ni O O O Ba Ba O O O Ni Ni O O O Ba Ba O O O Ni Ni O O O Ba Ba O O O Ni Ni O O O Ba C C C C C C C C C C C C C C C C C C C C C C C C C C C C C C C C C C C C C C C C C C C C C C C C C C C C C C C C C C C C C C C C C C C C C C C C C C C C C C C C C C C C C C C C C C C C C C C C C C C C C C C C C C C C C C C C C C C C C C C C C C C C C C C C", "substrate_atoms": 150, "positions_from_the_learned_potential_A": [[3.57, 2.81, 7.24], [3.57, 5.62, 7.23], [1.19, 4.34, 7.96], [1.19, 1.27, 7.96], [2.38, 5.62, 8.64], [0.01, 5.62, 8.64], [3.58, 1.26, 9.37], [3.58, 4.36, 9.37], [1.2, 5.62, 10.11], [1.19, 2.81, 10.35], [3.57, 5.62, 11.95], [3.57, 2.81, 12.13], [1.19, 1.56, 12.85], [1.19, 4.06, 12.85], [2.38, 2.81, 13.57], [0.0, 2.81, 13.57], [3.57, 4.06, 14.29], [3.57, 1.56, 14.29], [1.19, 2.81, 15.01], [1.19, 0.0, 15.19], [3.57, 2.81, 16.81], [3.57, 5.62, 16.99], [1.19, 4.37, 17.71], [1.19, 1.25, 17.71], [2.38, 5.62, 18.43], [0.0, 5.62, 18.43], [3.57, 1.25, 19.15], [3.57, 4.37, 19.15], [1.19, 5.62, 19.87], [1.19, 2.81, 20.05], [3.57, 5.62, 21.67], [3.57, 2.81, 21.85], [1.19, 1.56, 22.57], [1.19, 4.06, 22.57], [2.38, 2.81, 23.29], [0.0, 2.81, 23.29], [3.57, 4.06, 24.01], [3.57, 1.56, 24.01], [1.19, 2.81, 24.74], [1.2, 16.85, 24.95], [3.58, 2.81, 26.52], [3.59, 5.62, 26.76], [1.21, 4.36, 27.49], [1.22, 1.25, 27.49], [2.42, 16.84, 28.23], [0.03, 16.84, 28.23], [3.61, 1.26, 28.91], [3.59, 4.35, 28.91], [1.22, 16.84, 29.64], [1.22, 2.81, 29.62], [3.57, 8.43, 7.24], [3.57, 11.23, 7.23], [1.19, 9.96, 7.96], [1.19, 6.89, 7.96], [2.38, 11.23, 8.64], [0.01, 11.23, 8.64], [3.58, 6.87, 9.37], [3.58, 9.97, 9.37], [1.2, 11.23, 10.11], [1.19, 8.42, 10.35], [3.57, 11.23, 11.95], [3.57, 8.42, 12.13], [1.19, 7.17, 12.85], [1.19, 9.67, 12.85], [2.38, 8.42, 13.57], [0.0, 8.42, 13.57], [3.57, 9.67, 14.29], [3.57, 7.17, 14.29], [1.19, 8.42, 15.01], [1.19, 5.62, 15.19], [3.57, 8.42, 16.81], [3.57, 11.23, 16.99], [1.19, 9.98, 17.71], [1.19, 6.86, 17.71], [2.38, 11.23, 18.43], [0.0, 11.23, 18.43], [3.57, 6.86, 19.15], [3.57, 9.98, 19.15], [1.19, 11.23, 19.87], [1.19, 8.42, 20.05], [3.57, 11.23, 21.67], [3.57, 8.42, 21.85], [1.19, 7.17, 22.57], [1.19, 9.67, 22.57], [2.38, 8.42, 23.29], [0.0, 8.42, 23.29], [3.57, 9.67, 24.01], [3.57, 7.17, 24.01], [1.19, 8.42, 24.74], [1.19, 5.61, 24.95], [3.57, 8.42, 26.52], [3.6, 11.23, 26.75], [1.22, 9.97, 27.48], [1.21, 6.87, 27.49], [2.41, 5.61, 28.23], [0.01, 5.61, 28.23], [3.59, 6.88, 28.91], [3.61, 9.96, 28.9], [1.21, 5.61, 29.63], [1.17, 8.42, 29.61], [3.57, 14.04, 7.24], [3.57, 0.0, 7.23], [1.19, 15.57, 7.96], [1.19, 12.51, 7.96], [2.38, 0.0, 8.64], [0.01, 0.0, 8.64], [3.58, 12.49, 9.37], [3.58, 15.59, 9.37], [1.2, 0.0, 10.11], [1.19, 14.04, 10.35], [3.57, 16.85, 11.95], [3.57, 14.04, 12.13], [1.19, 12.79, 12.85], [1.19, 15.29, 12.85], [2.38, 14.04, 13.57], [0.0, 14.04, 13.57], [3.57, 15.29, 14.29], [3.57, 12.79, 14.29], [1.19, 14.04, 15.01], [1.19, 11.23, 15.19], [3.57, 14.04, 16.81], [3.57, 16.85, 16.99], [1.19, 15.6, 17.71], [1.19, 12.48, 17.71], [2.38, 16.85, 18.43], [0.0, 16.85, 18.43], [3.57, 12.48, 19.15], [3.57, 15.6, 19.15], [1.19, 16.85, 19.87], [1.19, 14.04, 20.05], [3.57, 16.85, 21.67], [3.57, 14.04, 21.85], [1.19, 12.79, 22.57], [1.19, 15.29, 22.57], [2.38, 14.04, 23.29], [0.0, 14.04, 23.29], [3.57, 15.29, 24.01], [3.57, 12.79, 24.01], [1.19, 14.04, 24.74], [1.19, 11.23, 24.95], [3.58, 14.04, 26.52], [3.6, 16.84, 26.76], [1.22, 15.59, 27.49], [1.22, 12.48, 27.48], [2.42, 11.23, 28.22], [0.03, 11.23, 28.22], [3.61, 12.49, 28.91], [3.61, 15.57, 28.92], [1.22, 11.23, 29.63], [1.18, 14.03, 29.61], [0.23, 14.86, 43.17], [0.23, 13.46, 43.17], [0.26, 14.85, 39.63], [1.45, 14.15, 39.63], [0.21, 14.89, 36.16], [0.21, 13.49, 36.17], [0.19, 14.88, 32.79], [1.39, 14.17, 32.81], [3.81, 12.75, 43.17], [3.81, 11.35, 43.17], [3.83, 12.75, 39.63], [0.26, 12.04, 39.63], [3.78, 12.78, 36.17], [3.79, 11.38, 36.18], [3.77, 12.77, 32.78], [0.19, 12.06, 32.78], [2.62, 14.86, 43.17], [2.62, 13.46, 43.17], [2.64, 14.85, 39.63], [3.83, 14.15, 39.63], [2.6, 14.89, 36.16], [2.59, 13.49, 36.17], [2.58, 14.88, 32.78], [3.77, 14.17, 32.78], [1.42, 12.75, 43.17], [1.42, 11.35, 43.17], [1.45, 12.75, 39.63], [2.64, 12.04, 39.63], [1.41, 12.78, 36.17], [1.41, 11.38, 36.17], [1.39, 12.77, 32.79], [2.58, 12.06, 32.78], [0.23, 10.65, 43.17], [0.23, 9.25, 43.17], [0.26, 10.64, 39.63], [1.45, 9.94, 39.63], [0.21, 10.68, 36.17], [0.21, 9.28, 36.17], [0.19, 10.67, 32.78], [1.38, 9.96, 32.79], [3.81, 8.54, 43.17], [3.81, 7.14, 43.17], [3.83, 8.54, 39.63], [0.26, 7.83, 39.63], [3.79, 8.57, 36.17], [3.79, 7.17, 36.16], [3.77, 8.56, 32.78], [0.19, 7.85, 32.79], [2.62, 10.65, 43.17], [2.62, 9.25, 43.17], [2.64, 10.64, 39.63], [3.83, 9.94, 39.63], [2.6, 10.67, 36.17], [2.6, 9.28, 36.17], [2.58, 10.67, 32.78], [3.76, 9.96, 32.78], [1.42, 8.54, 43.17], [1.42, 7.14, 43.17], [1.45, 8.54, 39.63], [2.64, 7.83, 39.63], [1.4, 8.57, 36.16], [1.41, 7.17, 36.16], [1.39, 8.56, 32.82], [2.58, 7.85, 32.78], [0.23, 6.43, 43.17], [0.23, 5.04, 43.17], [0.26, 6.43, 39.63], [1.45, 5.72, 39.63], [0.22, 6.46, 36.16], [0.22, 5.06, 36.15], [0.19, 6.45, 32.77], [1.39, 5.74, 32.77], [3.81, 4.33, 43.17], [3.81, 2.93, 43.17], [3.83, 4.32, 39.63], [0.26, 3.62, 39.63], [3.79, 4.36, 36.15], [3.79, 2.96, 36.15], [3.77, 4.35, 32.74], [0.19, 3.64, 32.76], [2.62, 6.43, 43.17], [2.62, 5.04, 43.17], [2.64, 6.43, 39.63], [3.83, 5.72, 39.63], [2.6, 6.46, 36.16], [2.59, 5.06, 36.15], [2.58, 6.45, 32.76], [3.77, 5.74, 32.74], [1.42, 4.33, 43.17], [1.42, 2.93, 43.17], [1.45, 4.32, 39.63], [2.64, 3.62, 39.63], [1.41, 4.35, 36.15], [1.41, 2.96, 36.14], [1.39, 4.35, 32.76], [2.58, 3.64, 32.75], [0.23, 2.22, 43.17], [0.23, 0.82, 43.17], [0.26, 2.22, 39.63], [1.45, 1.51, 39.63], [0.21, 2.25, 36.15], [0.21, 0.85, 36.16], [0.19, 2.23, 32.76], [1.39, 1.53, 32.76], [3.81, 0.12, 43.17], [3.81, 15.57, 43.17], [3.83, 0.11, 39.63], [0.26, 16.25, 39.63], [3.78, 0.15, 36.16], [3.79, 15.59, 36.16], [3.77, 0.13, 32.75], [0.2, 16.28, 32.77], [2.62, 2.22, 43.17], [2.62, 0.82, 43.17], [2.64, 2.22, 39.63], [3.83, 1.51, 39.63], [2.6, 2.25, 36.15], [2.6, 0.85, 36.15], [2.58, 2.24, 32.75], [3.77, 1.53, 32.74], [1.42, 0.12, 43.17], [1.42, 15.57, 43.17], [1.45, 0.11, 39.63], [2.64, 16.25, 39.63], [1.4, 0.15, 36.16], [1.4, 15.6, 36.16], [1.39, 0.13, 32.77], [2.58, 16.27, 32.76]], "relaxed_positions_A": [[3.57, 2.81, 7.24], [3.57, 5.62, 7.23], [1.19, 4.34, 7.96], [1.19, 1.27, 7.96], [2.38, 5.62, 8.64], [0.01, 5.62, 8.64], [3.58, 1.26, 9.37], [3.58, 4.36, 9.37], [1.2, 5.62, 10.11], [1.19, 2.81, 10.35], [3.57, 5.62, 11.95], [3.57, 2.81, 12.13], [1.19, 1.56, 12.85], [1.19, 4.06, 12.85], [2.38, 2.81, 13.57], [0.0, 2.81, 13.57], [3.57, 4.06, 14.29], [3.57, 1.56, 14.29], [1.19, 2.81, 15.01], [1.19, 0.0, 15.19], [3.57, 2.81, 16.81], [3.57, 5.62, 16.99], [1.19, 4.37, 17.71], [1.19, 1.25, 17.71], [2.38, 5.62, 18.43], [0.0, 5.62, 18.43], [3.57, 1.25, 19.15], [3.57, 4.37, 19.15], [1.19, 5.62, 19.87], [1.19, 2.81, 20.05], [3.57, 5.62, 21.67], [3.57, 2.81, 21.85], [1.19, 1.56, 22.57], [1.19, 4.06, 22.57], [2.38, 2.81, 23.29], [0.0, 2.81, 23.29], [3.57, 4.06, 24.01], [3.57, 1.56, 24.01], [1.19, 2.81, 24.74], [1.2, 16.85, 24.94], [3.59, 2.81, 26.52], [3.59, 5.61, 26.74], [1.21, 4.37, 27.47], [1.22, 1.25, 27.47], [2.41, 16.85, 28.21], [0.02, 16.85, 28.21], [3.6, 1.26, 28.9], [3.59, 4.35, 28.9], [1.22, 16.84, 29.62], [1.23, 2.81, 29.59], [3.57, 8.43, 7.24], [3.57, 11.23, 7.23], [1.19, 9.96, 7.96], [1.19, 6.89, 7.96], [2.38, 11.23, 8.64], [0.01, 11.23, 8.64], [3.58, 6.87, 9.37], [3.58, 9.97, 9.37], [1.2, 11.23, 10.11], [1.19, 8.42, 10.35], [3.57, 11.23, 11.95], [3.57, 8.42, 12.13], [1.19, 7.17, 12.85], [1.19, 9.67, 12.85], [2.38, 8.42, 13.57], [0.0, 8.42, 13.57], [3.57, 9.67, 14.29], [3.57, 7.17, 14.29], [1.19, 8.42, 15.01], [1.19, 5.62, 15.19], [3.57, 8.42, 16.81], [3.57, 11.23, 16.99], [1.19, 9.98, 17.71], [1.19, 6.86, 17.71], [2.38, 11.23, 18.43], [0.0, 11.23, 18.43], [3.57, 6.86, 19.15], [3.57, 9.98, 19.15], [1.19, 11.23, 19.87], [1.19, 8.42, 20.05], [3.57, 11.23, 21.67], [3.57, 8.42, 21.85], [1.19, 7.17, 22.57], [1.19, 9.67, 22.57], [2.38, 8.42, 23.29], [0.0, 8.42, 23.29], [3.57, 9.67, 24.01], [3.57, 7.17, 24.01], [1.19, 8.42, 24.74], [1.2, 5.61, 24.94], [3.58, 8.42, 26.51], [3.59, 11.23, 26.74], [1.21, 9.98, 27.46], [1.2, 6.86, 27.46], [2.4, 5.62, 28.2], [0.01, 5.61, 28.2], [3.59, 6.88, 28.9], [3.59, 9.97, 28.89], [1.21, 5.62, 29.61], [1.2, 8.42, 29.57], [3.57, 14.04, 7.24], [3.57, 0.0, 7.23], [1.19, 15.57, 7.96], [1.19, 12.51, 7.96], [2.38, 0.0, 8.64], [0.01, 0.0, 8.64], [3.58, 12.49, 9.37], [3.58, 15.59, 9.37], [1.2, 0.0, 10.11], [1.19, 14.04, 10.35], [3.57, 16.85, 11.95], [3.57, 14.04, 12.13], [1.19, 12.79, 12.85], [1.19, 15.29, 12.85], [2.38, 14.04, 13.57], [0.0, 14.04, 13.57], [3.57, 15.29, 14.29], [3.57, 12.79, 14.29], [1.19, 14.04, 15.01], [1.19, 11.23, 15.19], [3.57, 14.04, 16.81], [3.57, 16.85, 16.99], [1.19, 15.6, 17.71], [1.19, 12.48, 17.71], [2.38, 16.85, 18.43], [0.0, 16.85, 18.43], [3.57, 12.48, 19.15], [3.57, 15.6, 19.15], [1.19, 16.85, 19.87], [1.19, 14.04, 20.05], [3.57, 16.85, 21.67], [3.57, 14.04, 21.85], [1.19, 12.79, 22.57], [1.19, 15.29, 22.57], [2.38, 14.04, 23.29], [0.0, 14.04, 23.29], [3.57, 15.29, 24.01], [3.57, 12.79, 24.01], [1.19, 14.04, 24.74], [1.19, 11.23, 24.94], [3.58, 14.04, 26.51], [3.6, 16.85, 26.75], [1.22, 15.6, 27.47], [1.21, 12.48, 27.46], [2.41, 11.23, 28.2], [0.01, 11.23, 28.2], [3.59, 12.49, 28.89], [3.6, 15.58, 28.9], [1.21, 11.23, 29.61], [1.19, 14.03, 29.58], [0.17, 14.84, 42.96], [0.17, 13.44, 42.96], [0.2, 14.84, 39.42], [1.39, 14.13, 39.42], [0.2, 14.87, 36.07], [0.2, 13.47, 36.07], [0.2, 14.86, 32.75], [1.39, 14.16, 32.77], [3.75, 12.73, 42.96], [3.75, 11.34, 42.96], [3.77, 12.73, 39.42], [0.2, 12.02, 39.42], [3.78, 12.77, 36.07], [3.78, 11.37, 36.07], [3.77, 12.75, 32.73], [0.2, 12.05, 32.73], [2.56, 14.84, 42.96], [2.56, 13.44, 42.96], [2.58, 14.84, 39.42], [3.77, 14.13, 39.42], [2.58, 14.87, 36.07], [2.58, 13.47, 36.07], [2.58, 14.86, 32.74], [3.77, 14.16, 32.74], [1.36, 12.73, 42.96], [1.36, 11.34, 42.96], [1.39, 12.73, 39.42], [2.58, 12.02, 39.42], [1.39, 12.76, 36.07], [1.4, 11.36, 36.07], [1.39, 12.75, 32.75], [2.58, 12.05, 32.73], [0.17, 10.63, 42.96], [0.17, 9.23, 42.96], [0.2, 10.62, 39.42], [1.39, 9.92, 39.42], [0.2, 10.66, 36.07], [0.2, 9.26, 36.07], [0.2, 10.65, 32.73], [1.39, 9.95, 32.75], [3.75, 8.52, 42.96], [3.75, 7.12, 42.96], [3.77, 8.52, 39.42], [0.2, 7.81, 39.42], [3.78, 8.55, 36.07], [3.78, 7.15, 36.06], [3.77, 8.55, 32.74], [0.19, 7.84, 32.74], [2.56, 10.63, 42.96], [2.56, 9.23, 42.96], [2.58, 10.62, 39.42], [3.77, 9.92, 39.42], [2.59, 10.66, 36.07], [2.58, 9.26, 36.07], [2.58, 10.65, 32.73], [3.77, 9.95, 32.73], [1.36, 8.52, 42.96], [1.36, 7.12, 42.96], [1.39, 8.52, 39.42], [2.58, 7.81, 39.42], [1.39, 8.55, 36.07], [1.4, 7.15, 36.06], [1.39, 8.54, 32.76], [2.58, 7.84, 32.74], [0.17, 6.42, 42.96], [0.17, 5.02, 42.96], [0.2, 6.41, 39.42], [1.39, 5.71, 39.42], [0.21, 6.45, 36.06], [0.2, 5.05, 36.05], [0.19, 6.44, 32.72], [1.38, 5.73, 32.71], [3.75, 4.31, 42.96], [3.75, 2.91, 42.96], [3.77, 4.31, 39.42], [0.2, 3.6, 39.42], [3.78, 4.34, 36.05], [3.77, 2.94, 36.05], [3.76, 4.33, 32.68], [0.19, 3.63, 32.7], [2.56, 6.42, 42.96], [2.56, 5.02, 42.96], [2.58, 6.41, 39.42], [3.77, 5.71, 39.42], [2.59, 6.45, 36.06], [2.58, 5.05, 36.05], [2.57, 6.43, 32.71], [3.76, 5.73, 32.69], [1.36, 4.31, 42.96], [1.36, 2.91, 42.96], [1.39, 4.31, 39.42], [2.58, 3.6, 39.42], [1.39, 4.34, 36.05], [1.4, 2.94, 36.05], [1.38, 4.33, 32.7], [2.57, 3.62, 32.69], [0.17, 2.21, 42.96], [0.17, 0.81, 42.96], [0.2, 2.2, 39.42], [1.39, 1.49, 39.42], [0.2, 2.24, 36.05], [0.21, 0.84, 36.06], [0.19, 2.22, 32.71], [1.38, 1.52, 32.71], [3.75, 0.1, 42.96], [3.75, 15.55, 42.96], [3.77, 0.1, 39.42], [0.2, 16.24, 39.42], [3.78, 0.13, 36.06], [3.77, 15.58, 36.07], [3.77, 0.12, 32.7], [0.19, 16.26, 32.72], [2.56, 2.21, 42.96], [2.56, 0.81, 42.96], [2.58, 2.2, 39.42], [3.77, 1.49, 39.42], [2.59, 2.23, 36.05], [2.59, 0.83, 36.05], [2.57, 2.22, 32.7], [3.76, 1.52, 32.69], [1.36, 0.1, 42.96], [1.36, 15.55, 42.96], [1.39, 0.1, 39.42], [2.58, 16.24, 39.42], [1.39, 0.13, 36.06], [1.39, 15.57, 36.07], [1.38, 0.12, 32.72], [2.57, 16.26, 32.72]], "largest_force_eV_per_A": 0.17}, "notes_on_the_results": {"warnings": ["The slab of BaNiO₃ carries a field, by which its levels are put 0.14 eV higher at the interface than in its middle. The values are less sure for that.", "C has few states at its Fermi level, which its faces, strain or doping can therefore move, and it's calculated without spin–orbit coupling. On this k-mesh its slab shows a gap of 0.26 eV, within which that level is unsure, and the standard errors allow half of it."]}, "run_times": ["structure search with the learned potential PET-MAD and D3 (278 atoms): 1,225 s on 16 vCPUs (AMD EPYC).", "r²SCAN+rVV10 potentials and edges of a bulk crystal in our DFT code (10 atoms): 5 s on 16 vCPUs (AMD EPYC).", "HSE06 band edges of a bulk crystal in our DFT code (10 atoms): 9 s on 16 vCPUs (AMD EPYC).", "r²SCAN+rVV10 relaxation of a slab in our DFT code, 3 runs (128 to 278 atoms): 148 to 2,762 s each on 16 vCPUs (AMD EPYC, Intel Xeon).", "r²SCAN+rVV10 single point of a slab in our DFT code, 2 runs (150 to 278 atoms): 309 to 949 s each on 60 vCPUs (Intel Xeon).", "r²SCAN+rVV10 single point of a slab in our DFT code (128 atoms): 159 s on 16 vCPUs (Intel Xeon)."]}